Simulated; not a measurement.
{"subject": "Diffusion of Ta along the (11-22)[1-100] symmetric tilt boundary of Ru (hcp)", "series": ["Solutes and the host's own atoms diffusing along the (11-22)[1-100] symmetric tilt boundary of Ru (hcp), in which the moving element changes", "Diffusion of Ta along grain boundaries of Ru (hcp), in which the boundary changes", "Diffusion of Ta along the (11-22)[1-100] symmetric tilt boundary of metals, in which the host changes"], "method": "Plane-wave PAW r²SCAN, at a cutoff of 450 eV, with no spin–orbit coupling, zero-point energy, tunnelling or entropy. The periodic cell has 176 sites and one defect, 10.1 Å from its images. Its size is fixed, as are the atoms at its second boundary, 12.7 Å away. The perfect crystal's cell has 96 sites, and meshes that are about as dense. A learned potential proposed the defect's forms and the hops between them, some of several atoms at once, within about 4.5 Å of the boundary. An optimiser of ours then relaxed on r²SCAN's forces the forms that might be lowest, and the forms and saddles of the lowest routes, aiming at 0.03 eV/Å, on 4 k-points and with a Gaussian smearing of 0.25 eV. Those runs had no spin. It passed by those of the host's hops that the potential, corrected by the case's DFT results, put about 0.3 eV or more under their route's top. Hops in which atoms pass from site to site in a ring round the cell were left out. Each relaxed hop was traced from end to end, in steps that move no atom by more than about 1 Å, so a short one may have no points but its ends and its top. No frequencies were calculated. Each energy is a single point on 25 k-points, with a search for lower electronic states, extrapolated from a smearing of 0.15 eV. There the program solves a few k-points and interpolates to the rest, and the search's trials take a coarser mesh. The other methods are such single points on r²SCAN's deciding structures, on 25 k-points, scaled to their own volume of Ru: PBEsol (360 eV, lengths × 0.9954) and RPBE (360 eV, lengths × 1.0116). Lengths, charges and moments are r²SCAN's. A route is a chain of hops that carries Ta on without end, at least partly along the named direction, and its migration barrier is its highest point over that defect's lowest form. A guest and its vacancy or extra atom travel together, within about half the cell's width, so routes on which they part are left out. Each activation energy counts from the lowest state in its own cell, so where the boundary binds the mover it can have a higher one than the crystal and still carry more. An activation energy adds the cost of forming that defect from the lowest state of Ta in the same cell, with the host's atoms taken from or given to the perfect crystal.", "known_errors": "In random cases without a gap, a second search, twice as hard and on another potential, changed the easiest direction's value by 0.03 eV on average (2% of the mean value), and by over 0.1 eV in 4 of 32, and the other direction's by 0.02 eV on average (1% of the mean value), and by over 0.1 eV in 3 of 32. In tests, mostly of metals' grain boundaries, a new search in a cell of about twice the area changed the easiest direction's value by 0.15 eV on average (8% of the mean value), and by over 0.1 eV in 7 of 12, and the other direction's by 0.13 eV on average (6% of the mean value), and by over 0.1 eV in 3 of 11. One ordered boundary or interface at 0 K isn't a real one, which is more disordered and has many routes.", "lab_check": "This sort missed its lab check, of activation energies in metals. Differences between guests in one metal were off by 0.41 eV, or 148% of their measured size. Differences between metals' self-diffusion were off by 0.50 eV, or 54% of their measured size. Most guests' measurements are of the triple product, which includes segregation, and were compared with the route's top over the guest in the perfect crystal. The median of three of our higher-energy boundaries stood for a polycrystal. Each was taken in its easiest direction, though a real polycrystal needs the harder ones too.", "clean_boundary": {"method": "r²SCAN", "crystal": "hcp", "disorientation_deg": 64.8, "energy_J_m2": 0.768, "excess_volume_A": 0.13, "work_of_separation_J_m2": 6.07, "roomiest_hole_radius_A": 2.03, "roomiest_hole_radius_in_the_bulk_A": 1.89, "repeat_in_coincidence_cells": 1, "found_by": "A search of 2,347 trials on interatomic potentials, ranked by the learned PET-MAD, varied the grains' slide, the boundary's number of atoms and its repeat, at the crystal's composition. r²SCAN relaxed the lowest candidates, and this is the lowest of those that ended soundly, or the simplest that ties with it."}, "in_the_perfect_crystal": [{"defect": "Ta on a site", "searched": {"PET-MAD": {"starts": 5, "forms": 1}, "r²SCAN": {"forms": 1}}, "forms": [{"form": "A", "Ta": {"neighbours_A": {"Ru": [2.68, 2.68, 2.68, 2.68, 2.68, 2.68, 2.74, 2.74, 2.74, 2.74, 2.74, 2.74]}, "next_atom_beyond_those_A": 3.78, "Voronoi_volume_A3": 14.0, "from_the_nearest_Ru_site_A": 0.0, "Bader_charge_e": 1.4}, "over_the_lowest_form_eV": {"r²SCAN": 0.0}}], "lowest_form_over_the_lowest_state_of_Ta_here_eV": {"r²SCAN": 0.0, "PBEsol": 0.0, "RPBE": 0.0}}, {"defect": "Ta in place of Ru, with one Ru vacancy", "searched": {"PET-MAD": {"starts": 40, "forms": 14, "paths": 50}, "r²SCAN": {"forms": 7, "paths": 3, "further_tops_looked_at": 2}}, "forms": [{"form": "A", "Ta": {"neighbours_A": {"Ru": [2.63, 2.63, 2.66, 2.66, 2.73, 2.74, 2.74, 2.75, 2.75, 2.79, 2.79]}, "next_atom_beyond_those_A": 3.68, "Voronoi_volume_A3": 15.4, "from_the_nearest_Ru_site_A": 0.13, "Bader_charge_e": 1.39}, "emptiest_Ru_site_before_it_was_emptied": {"neighbours_A": {"Ru": [2.64, 2.64, 2.64, 2.64, 2.64, 2.64, 2.7, 2.7, 2.7, 2.7, 2.7, 2.7]}, "next_atom_beyond_those_A": 3.78, "Voronoi_volume_A3": 13.5}, "nearest_atom_to_that_site_now_A": 2.51, "Ta_to_that_A": 2.51, "over_the_lowest_form_eV": {"r²SCAN": 0.0}}, {"form": "B", "Ta": {"neighbours_A": {"Ru": [2.67, 2.67, 2.68, 2.69, 2.69, 2.71, 2.71, 2.73, 2.73, 2.74, 2.75, 2.75]}, "next_atom_beyond_those_A": 3.75, "Voronoi_volume_A3": 14.1, "from_the_nearest_Ru_site_A": 0.03, "Bader_charge_e": 1.41}, "emptiest_Ru_site_before_it_was_emptied": {"neighbours_A": {"Ru": [2.64, 2.64, 2.64, 2.64, 2.64, 2.64, 2.7, 2.7, 2.7, 2.7, 2.7, 2.7]}, "next_atom_beyond_those_A": 3.78, "Voronoi_volume_A3": 13.5}, "nearest_atom_to_that_site_now_A": 2.56, "Ta_to_that_A": 5.02, "over_the_lowest_form_eV": {"r²SCAN": 0.03}}, {"form": "C", "Ta": {"neighbours_A": {"Ru": [2.64, 2.64, 2.67, 2.68, 2.68, 2.71, 2.72, 2.72, 2.77, 2.79, 2.86]}, "next_atom_beyond_those_A": 3.66, "Voronoi_volume_A3": 15.4, "from_the_nearest_Ru_site_A": 0.12, "Bader_charge_e": 1.38}, "emptiest_Ru_site_before_it_was_emptied": {"neighbours_A": {"Ru": [2.64, 2.64, 2.64, 2.64, 2.64, 2.64, 2.7, 2.7, 2.7, 2.7, 2.7, 2.7]}, "next_atom_beyond_those_A": 3.78, "Voronoi_volume_A3": 13.5}, "nearest_atom_to_that_site_now_A": 2.59, "Ta_to_that_A": 2.59, "over_the_lowest_form_eV": {"r²SCAN": 0.07}}, {"form": "D", "Ta": {"neighbours_A": {"Ru": [2.67, 2.67, 2.67, 2.67, 2.68, 2.68, 2.73, 2.73, 2.74, 2.74, 2.76, 2.76]}, "next_atom_beyond_those_A": 3.77, "Voronoi_volume_A3": 14.0, "from_the_nearest_Ru_site_A": 0.0, "Bader_charge_e": 1.42}, "emptiest_Ru_site_before_it_was_emptied": {"neighbours_A": {"Ru": [2.64, 2.64, 2.64, 2.64, 2.64, 2.64, 2.7, 2.7, 2.7, 2.7, 2.7, 2.7]}, "next_atom_beyond_those_A": 3.78, "Voronoi_volume_A3": 13.5}, "nearest_atom_to_that_site_now_A": 2.61, "Ta_to_that_A": 5.41, "over_the_lowest_form_eV": {"r²SCAN": 0.09}}, {"form": "E", "Ta": {"neighbours_A": {"Ru": [2.67, 2.67, 2.68, 2.68, 2.68, 2.68, 2.73, 2.73, 2.74, 2.74, 2.75, 2.75]}, "next_atom_beyond_those_A": 3.77, "Voronoi_volume_A3": 14.0, "from_the_nearest_Ru_site_A": 0.0, "Bader_charge_e": 1.4}, "emptiest_Ru_site_before_it_was_emptied": {"neighbours_A": {"Ru": [2.64, 2.64, 2.64, 2.64, 2.64, 2.64, 2.7, 2.7, 2.7, 2.7, 2.7, 2.7]}, "next_atom_beyond_those_A": 3.78, "Voronoi_volume_A3": 13.5}, "nearest_atom_to_that_site_now_A": 2.61, "Ta_to_that_A": 4.68, "over_the_lowest_form_eV": {"r²SCAN": 0.14}}], "lowest_form_over_the_lowest_state_of_Ta_here_eV": {"r²SCAN": 2.72, "PBEsol": 2.92, "RPBE": 2.57}, "main_hops": [{"hop": 1, "between_forms": ["C", "C"], "atoms_that_move_A": [["Ta", 2.47]], "Ta_at_the_top": {"neighbours_A": {"Ru": [2.44, 2.48, 2.48, 2.52, 2.89, 2.89, 2.89, 2.89]}, "next_atom_beyond_those_A": 3.5, "Voronoi_volume_A3": 17.3, "Bader_charge_e": 1.38}, "top_over_its_two_ends_eV": {"r²SCAN": [1.54, 1.54]}, "top_over_the_lowest_form_eV": {"r²SCAN": 1.62}}, {"hop": 2, "between_forms": ["one that isn't listed", "C"], "atoms_that_move_A": [["Ru", 2.66]], "Ru_at_the_top": {"neighbours_A": {"Ru": [2.4, 2.45, 2.45, 2.54, 2.8, 2.8, 2.86, 2.86]}, "next_atom_beyond_those_A": 3.42, "Voronoi_volume_A3": 16.8, "Bader_charge_e": 0.07}, "top_over_the_lowest_form_eV": {"r²SCAN": 2.32}}, {"hop": 3, "between_forms": ["E", "C"], "atoms_that_move_A": [["Ru", 2.64]], "Ru_at_the_top": {"neighbours_A": {"Ru": [2.39, 2.44, 2.44, 2.55, 2.81, 2.81, 2.82, 2.82]}, "next_atom_beyond_those_A": 3.47, "Voronoi_volume_A3": 16.8, "Bader_charge_e": 0.07}, "top_over_its_two_ends_eV": {"r²SCAN": [2.24, 2.3]}, "top_over_the_lowest_form_eV": {"r²SCAN": 2.37}}], "lowest_route_in_any_direction": {"hops_in_a_repeat": 6, "repeat_A": 2.7, "highest_hop": 3, "migration_barrier_eV": {"r²SCAN": 2.37, "PBEsol": 2.44, "RPBE": 2.18}}}, {"defect": "Ta as an interstitial, or on a site beside an interstitial Ru atom", "not_calculated": "The learned potential put this defect's forms, and any routes that it found, over 1 eV above another's."}], "at_the_boundary": [{"defect": "Ta on a site", "searched": {"PET-MAD": {"starts": 20, "forms": 4}, "r²SCAN": {"forms": 4}}, "forms": [{"form": "A", "Ta": {"height_A": 0.0, "neighbours_A": {"Ru": [2.67, 2.72, 2.72, 2.72, 2.73, 2.74, 2.75, 2.75, 2.75, 2.75, 2.8, 2.8]}, "next_atom_beyond_those_A": 3.75, "Voronoi_volume_A3": 14.8, "from_the_nearest_Ru_site_A": 0.05, "Bader_charge_e": 1.41}, "over_the_lowest_form_eV": {"r²SCAN": 0.0}}], "lowest_form_over_the_lowest_state_of_Ta_here_eV": {"r²SCAN": 0.0, "PBEsol": 0.0, "RPBE": 0.0}}, {"defect": "Ta in place of Ru, with one Ru vacancy", "searched": {"PET-MAD": {"starts": 164, "forms": 137, "paths": 549}, "r²SCAN": {"forms": 14, "paths": 11, "further_tops_looked_at": 7}}, "forms": [{"form": "A", "Ta": {"height_A": 0.88, "neighbours_A": {"Ru": [2.6, 2.6, 2.67, 2.71, 2.73, 2.8, 2.82, 2.88, 2.89, 2.97]}, "next_atom_beyond_those_A": 3.29, "Voronoi_volume_A3": 17.1, "from_the_nearest_Ru_site_A": 0.38, "Bader_charge_e": 1.41}, "emptiest_Ru_site_before_it_was_emptied": {"height_A": 1.25, "neighbours_A": {"Ru": [2.5, 2.61, 2.63, 2.65, 2.65, 2.67, 2.67, 2.67, 2.68, 2.75, 2.76]}, "next_atom_beyond_those_A": 3.64, "Voronoi_volume_A3": 13.8}, "nearest_atom_to_that_site_now_A": 2.13, "Ta_to_that_A": 2.13, "over_the_lowest_form_eV": {"r²SCAN": 0.0}}, {"form": "B", "Ta": {"height_A": 0.01, "neighbours_A": {"Ru": [2.68, 2.7, 2.72, 2.72, 2.72, 2.74, 2.74, 2.75, 2.76, 2.77, 2.8, 2.82]}, "next_atom_beyond_those_A": 3.76, "Voronoi_volume_A3": 14.8, "from_the_nearest_Ru_site_A": 0.05, "Bader_charge_e": 1.42}, "emptiest_Ru_site_before_it_was_emptied": {"height_A": 1.25, "neighbours_A": {"Ru": [2.5, 2.61, 2.63, 2.65, 2.65, 2.67, 2.67, 2.67, 2.68, 2.75, 2.76]}, "next_atom_beyond_those_A": 3.64, "Voronoi_volume_A3": 13.8}, "nearest_atom_to_that_site_now_A": 2.36, "Ta_to_that_A": 5.07, "over_the_lowest_form_eV": {"r²SCAN": 0.08}}, {"form": "C", "Ta": {"height_A": 1.2, "neighbours_A": {"Ru": [2.51, 2.62, 2.63, 2.66, 2.72, 2.78, 2.81, 2.81, 2.82, 2.82]}, "next_atom_beyond_those_A": 3.37, "Voronoi_volume_A3": 16.1, "from_the_nearest_Ru_site_A": 0.19, "Bader_charge_e": 1.38}, "emptiest_Ru_site_before_it_was_emptied": {"height_A": 1.25, "neighbours_A": {"Ru": [2.5, 2.61, 2.63, 2.65, 2.65, 2.67, 2.67, 2.67, 2.68, 2.75, 2.76]}, "next_atom_beyond_those_A": 3.64, "Voronoi_volume_A3": 13.8}, "nearest_atom_to_that_site_now_A": 2.37, "Ta_to_that_A": 2.47, "over_the_lowest_form_eV": {"r²SCAN": 0.12}}, {"form": "D", "Ta": {"height_A": 0.04, "neighbours_A": {"Ru": [2.64, 2.67, 2.69, 2.7, 2.71, 2.72, 2.76, 2.79, 2.79, 2.83, 2.84]}, "next_atom_beyond_those_A": 3.78, "Voronoi_volume_A3": 15.6, "from_the_nearest_Ru_site_A": 0.06, "Bader_charge_e": 1.37}, "emptiest_Ru_site_before_it_was_emptied": {"height_A": 1.25, "neighbours_A": {"Ru": [2.5, 2.61, 2.63, 2.65, 2.65, 2.67, 2.67, 2.67, 2.68, 2.75, 2.76]}, "next_atom_beyond_those_A": 3.64, "Voronoi_volume_A3": 13.8}, "nearest_atom_to_that_site_now_A": 2.4, "Ta_to_that_A": 2.61, "over_the_lowest_form_eV": {"r²SCAN": 0.13}}, {"form": "E", "Ta": {"height_A": 1.22, "neighbours_A": {"Ru": [2.53, 2.62, 2.62, 2.67, 2.71, 2.72, 2.73, 2.77, 2.83, 2.9]}, "next_atom_beyond_those_A": 3.37, "Voronoi_volume_A3": 16.0, "from_the_nearest_Ru_site_A": 0.2, "Bader_charge_e": 1.39}, "emptiest_Ru_site_before_it_was_emptied": {"height_A": 1.25, "neighbours_A": {"Ru": [2.5, 2.61, 2.63, 2.65, 2.65, 2.67, 2.67, 2.67, 2.68, 2.75, 2.76]}, "next_atom_beyond_those_A": 3.64, "Voronoi_volume_A3": 13.8}, "nearest_atom_to_that_site_now_A": 2.36, "Ta_to_that_A": 2.46, "over_the_lowest_form_eV": {"r²SCAN": 0.19}}, {"form": "F", "Ta": {"height_A": 1.21, "neighbours_A": {"Ru": [2.52, 2.67, 2.67, 2.68, 2.7, 2.7, 2.71, 2.72, 2.73, 2.73, 2.8]}, "next_atom_beyond_those_A": 3.61, "Voronoi_volume_A3": 14.4, "from_the_nearest_Ru_site_A": 0.05, "Bader_charge_e": 1.36}, "emptiest_Ru_site_before_it_was_emptied": {"height_A": 1.25, "neighbours_A": {"Ru": [2.5, 2.61, 2.63, 2.65, 2.65, 2.67, 2.67, 2.67, 2.68, 2.75, 2.76]}, "next_atom_beyond_those_A": 3.64, "Voronoi_volume_A3": 13.8}, "nearest_atom_to_that_site_now_A": 2.35, "Ta_to_that_A": 3.61, "over_the_lowest_form_eV": {"r²SCAN": 0.56}}, {"form": "G", "Ta": {"height_A": 1.14, "neighbours_A": {"Ru": [2.5, 2.61, 2.69, 2.73, 2.74, 2.75, 2.75, 2.75, 2.75, 2.79]}, "next_atom_beyond_those_A": 3.45, "Voronoi_volume_A3": 16.0, "from_the_nearest_Ru_site_A": 0.16, "Bader_charge_e": 1.37}, "emptiest_Ru_site_before_it_was_emptied": {"height_A": 0.0, "neighbours_A": {"Ru": [2.65, 2.65, 2.67, 2.67, 2.69, 2.69, 2.73, 2.73, 2.75, 2.75, 2.76, 2.76]}, "next_atom_beyond_those_A": 3.81, "Voronoi_volume_A3": 14.2}, "nearest_atom_to_that_site_now_A": 2.53, "Ta_to_that_A": 2.53, "over_the_lowest_form_eV": {"r²SCAN": 0.63}}], "lowest_form_over_the_lowest_state_of_Ta_here_eV": {"r²SCAN": 2.13, "PBEsol": 2.27, "RPBE": 2.01}, "main_hops": [{"hop": 1, "between_forms": ["C", "E"], "atoms_that_move_A": [["Ta", 2.27]], "Ta_at_the_top": {"height_A": 1.08, "neighbours_A": {"Ru": [2.48, 2.51, 2.54, 2.63, 2.63, 2.88, 2.95, 3.06, 3.08]}, "next_atom_beyond_those_A": 3.32, "Voronoi_volume_A3": 17.3, "Bader_charge_e": 1.39}, "top_over_its_two_ends_eV": {"r²SCAN": [0.59, 0.52]}, "top_over_the_lowest_form_eV": {"r²SCAN": 0.71}}, {"hop": 2, "between_forms": ["A", "F"], "atoms_that_move_A": [["Ru", 2.56]], "Ru_at_the_top": {"height_A": 1.11, "neighbours_A": {"Ru": [2.46, 2.51, 2.53, 2.66, 2.79, 2.95, 3.03], "Ta": [2.52]}, "next_atom_beyond_those_A": 3.12, "Voronoi_volume_A3": 16.7, "Bader_charge_e": -0.12}, "top_over_its_two_ends_eV": {"r²SCAN": [1.58, 1.02]}, "top_over_the_lowest_form_eV": {"r²SCAN": 1.58}}, {"hop": 3, "between_forms": ["D", "G"], "atoms_that_move_A": [["Ta", 2.47]], "Ta_at_the_top": {"height_A": 0.7, "neighbours_A": {"Ru": [2.43, 2.45, 2.48, 2.56]}, "next_atom_beyond_those_A": 2.9, "Voronoi_volume_A3": 18.0, "Bader_charge_e": 1.33}, "top_over_its_two_ends_eV": {"r²SCAN": [1.84, 1.33]}, "top_over_the_lowest_form_eV": {"r²SCAN": 1.96}}, {"hop": 4, "between_forms": ["F", "G"], "atoms_that_move_A": [["Ru", 2.73]], "Ru_at_the_top": {"height_A": 0.62, "neighbours_A": {"Ru": [2.35, 2.45, 2.51]}, "next_atom_beyond_those_A": 2.77, "Voronoi_volume_A3": 17.6, "Bader_charge_e": 0.05}, "top_over_its_two_ends_eV": {"r²SCAN": [1.57, 1.49]}, "top_over_the_lowest_form_eV": {"r²SCAN": 2.12}}], "lowest_route_along_[1-100]": {"hops_in_a_repeat": 18, "repeat_A": {"[1-100]": 4.68, "[11-2-3]": 5.05}, "highest_hop": 4, "migration_barrier_eV": {"r²SCAN": 2.12, "PBEsol": 2.24, "RPBE": 1.96}}, "lowest_route_along_[11-2-3]": {"hops_in_a_repeat": 10, "repeat_A": {"[1-100]": 0.0, "[11-2-3]": 5.05}, "highest_hop": 2, "migration_barrier_eV": {"r²SCAN": 1.58, "PBEsol": 1.64, "RPBE": 1.45}}}, {"defect": "Ta as an interstitial, or on a site beside an interstitial Ru atom", "not_calculated": "The learned potential put this defect's forms, and any routes that it found, over 1 eV above another's."}], "result": {"in the perfect crystal": {"carried_in_r²SCAN_by": "Ta in place of Ru, with one Ru vacancy", "activation_energy_eV": {"r²SCAN": 5.1, "PBEsol": 5.36, "RPBE": 4.74}}, "along [1-100]": {"carried_in_r²SCAN_by": "Ta in place of Ru, with one Ru vacancy", "activation_energy_eV": {"r²SCAN": 4.25, "PBEsol": 4.51, "RPBE": 3.97}}, "along [11-2-3]": {"carried_in_r²SCAN_by": "Ta in place of Ru, with one Ru vacancy", "activation_energy_eV": {"r²SCAN": 3.71, "PBEsol": 3.91, "RPBE": 3.46}}, "segregation_energy_eV_negative_if_bound": {"r²SCAN": -0.34, "PBEsol": -0.37, "RPBE": -0.32}, "easiest_top_over_the_lowest_state_in_the_perfect_crystal_eV": {"r²SCAN": 3.37, "PBEsol": 3.54, "RPBE": 3.13}, "easiest_direction_less_the_perfect_crystal_eV": {"r²SCAN": -1.39, "PBEsol": -1.45, "RPBE": -1.29}, "agreement": "The methods agree on the sign. In r²SCAN, PBEsol and RPBE the activation energy is lower along the boundary. They span 0.16 eV, or 11% of the largest.", "with_the_segregation_energy_counted": {"about": "That difference plus the segregation energy is the change in the activation energy of the flux of Ta, while it's dilute and in equilibrium with the perfect crystal. A strongly bound one soon fills its sites, and then gains less.", "easiest_direction_less_the_perfect_crystal_eV": {"r²SCAN": -1.73, "PBEsol": -1.82, "RPBE": -1.61}, "agreement": "The methods agree on the sign. In r²SCAN, PBEsol and RPBE that flux has a lower activation energy along the boundary. They span 0.21 eV, or 12% of the largest."}, "log10_rates": {"about": "The common logarithm of (kT/h) exp(−E/kT), per second, with that activation energy as E. The prefactor is assumed, and entropies and correlation are left out, so it may be off by a few powers of ten.", "at_100_C": {"easiest direction": {"r²SCAN": -37.2, "PBEsol": -39.9, "RPBE": -33.8, "spread": 6.1}, "perfect crystal": {"r²SCAN": -56.0, "PBEsol": -59.5, "RPBE": -51.1, "spread": 8.4}}, "at_400_C": {"easiest direction": {"r²SCAN": -14.6, "PBEsol": -16.1, "RPBE": -12.8, "spread": 3.3}, "perfect crystal": {"r²SCAN": -25.0, "PBEsol": -27.0, "RPBE": -22.3, "spread": 4.7}}}}, "structures": {"of": "Ta in place of Ru, with one Ru vacancy, at the boundary, relaxed in r²SCAN", "cell_A": [[9.3673, 5.0477, 0.0], [0.0, 10.0955, 0.0], [0.0, 0.0, 25.3809]], "boundary_at_z_A": 12.69, "symbols": "Ru Ru Ru Ru Ru Ru Ru Ru Ru Ru Ru Ru Ru Ru Ru Ru Ru Ru Ru Ru Ru Ru Ru Ru Ru Ru Ru Ru Ru Ru Ru Ru Ru Ru Ru Ru Ru Ru Ru Ru Ru Ru Ru Ru Ru Ru Ru Ru Ru Ru Ru Ru Ru Ru Ru Ru Ru Ru Ru Ru Ru Ru Ru Ru Ru Ru Ru Ru Ru Ru Ru Ru Ru Ru Ru Ru Ru Ru Ru Ru Ru Ru Ru Ru Ru Ru Ru Ru Ru Ru Ru Ru Ru Ru Ru Ru Ru Ru Ru Ru Ru Ru Ru Ru Ru Ru Ru Ru Ru Ru Ru Ru Ru Ru Ru Ru Ru Ru Ru Ru Ru Ru Ru Ru Ru Ru Ru Ru Ru Ru Ru Ru Ru Ru Ru Ru Ru Ru Ru Ru Ru Ru Ru Ru Ru Ru Ru Ru Ru Ru Ru Ru Ru Ru Ru Ru Ru Ru Ru Ru Ru Ru Ru Ru Ru Ru Ru Ru Ru Ru Ru Ru Ru Ru Ta", "lowest_form_A": [[0.76, 2.33, 0.0], [1.58, 4.86, 0.0], [3.11, 3.06, 1.25], [3.92, 0.54, 1.25], [3.11, 3.06, 24.13], [3.92, 0.54, 24.13], [0.76, 7.38, 0.0], [1.58, 9.9, 0.0], [3.11, 8.11, 1.25], [3.92, 5.59, 1.25], [3.11, 8.11, 24.13], [3.92, 5.59, 24.13], [5.45, 7.38, 0.0], [6.26, 9.9, 0.0], [7.79, 8.11, 1.25], [8.6, 5.59, 1.25], [7.79, 8.11, 24.13], [8.6, 5.59, 24.13], [5.45, 12.43, 0.0], [6.26, 14.95, 0.0], [7.79, 13.16, 1.25], [8.6, 10.64, 1.25], [7.79, 13.16, 24.13], [8.6, 10.64, 24.13], [1.58, 1.25, 2.33], [0.76, 3.77, 2.33], [3.9, 1.97, 3.51], [3.12, 4.5, 3.51], [1.56, 2.69, 4.63], [0.78, 0.17, 4.63], [3.9, 3.43, 5.79], [3.12, 0.91, 5.79], [0.77, 1.62, 6.92], [1.56, 4.14, 6.92], [3.11, 2.35, 8.09], [3.9, 4.88, 8.07], [0.79, 3.06, 9.24], [1.57, 0.56, 9.2], [3.9, 1.27, 10.38], [3.1, 3.8, 10.39], [0.74, 4.55, 11.44], [3.97, 2.7, 12.71], [3.13, 0.18, 12.74], [0.79, 4.47, 13.95], [3.08, 3.79, 15.0], [3.92, 1.28, 15.02], [0.81, 3.07, 16.15], [1.58, 0.56, 16.19], [3.13, 2.34, 17.3], [3.91, 4.87, 17.3], [0.78, 1.62, 18.48], [1.56, 4.14, 18.46], [3.91, 3.43, 19.59], [3.13, 0.91, 19.6], [1.57, 2.69, 20.75], [0.79, 0.17, 20.75], [3.91, 1.97, 21.87], [3.12, 4.5, 21.87], [0.76, 3.77, 23.05], [1.58, 1.25, 23.06], [1.58, 6.3, 2.32], [0.76, 8.82, 2.33], [3.9, 7.02, 3.51], [3.12, 9.55, 3.51], [1.56, 7.74, 4.63], [0.78, 5.22, 4.63], [3.9, 8.48, 5.79], [3.12, 5.95, 5.8], [0.78, 6.66, 6.92], [1.56, 9.19, 6.92], [3.12, 7.41, 8.08], [3.89, 9.93, 8.08], [0.78, 8.11, 9.18], [1.56, 5.58, 9.2], [3.92, 6.32, 10.37], [3.1, 8.84, 10.37], [1.58, 7.03, 11.44], [0.76, 9.53, 11.42], [3.92, 7.73, 12.7], [3.1, 5.22, 12.7], [1.57, 7.03, 13.94], [0.84, 9.61, 13.89], [3.12, 8.83, 15.02], [3.92, 6.3, 15.02], [0.78, 8.13, 16.18], [1.57, 5.59, 16.18], [3.13, 7.4, 17.31], [3.91, 9.93, 17.32], [0.79, 6.67, 18.46], [1.57, 9.2, 18.44], [3.91, 8.48, 19.6], [3.13, 5.94, 19.58], [1.57, 7.74, 20.76], [0.79, 5.22, 20.75], [3.91, 7.02, 21.87], [3.12, 9.54, 21.87], [0.76, 8.82, 23.05], [1.58, 6.3, 23.05], [6.26, 6.3, 2.33], [5.44, 8.82, 2.33], [8.59, 7.02, 3.51], [7.8, 9.54, 3.51], [6.24, 7.74, 4.63], [5.46, 5.22, 4.63], [8.59, 8.48, 5.79], [7.8, 5.96, 5.79], [5.46, 6.67, 6.91], [6.24, 9.19, 6.91], [7.8, 7.4, 8.07], [8.58, 9.92, 8.07], [5.45, 8.12, 9.19], [6.25, 5.6, 9.19], [8.57, 6.32, 10.36], [7.78, 8.85, 10.38], [6.24, 7.03, 11.44], [5.45, 9.55, 11.45], [8.54, 7.79, 12.69], [7.79, 5.25, 12.69], [6.26, 7.03, 13.95], [5.47, 9.54, 13.94], [7.8, 8.84, 15.02], [8.62, 6.31, 15.02], [5.46, 8.12, 16.19], [6.29, 5.6, 16.18], [7.82, 7.4, 17.32], [8.6, 9.92, 17.31], [5.47, 6.66, 18.46], [6.26, 9.19, 18.47], [8.6, 8.48, 19.59], [7.81, 5.95, 19.6], [6.25, 7.74, 20.76], [5.47, 5.22, 20.76], [8.6, 7.02, 21.88], [7.81, 9.54, 21.87], [5.45, 8.82, 23.05], [6.27, 6.3, 23.05], [6.26, 11.34, 2.32], [5.45, 13.87, 2.33], [8.59, 12.07, 3.51], [7.8, 14.59, 3.51], [6.24, 12.79, 4.63], [5.46, 10.27, 4.63], [8.59, 13.53, 5.78], [7.8, 11.0, 5.79], [5.46, 11.71, 6.91], [6.24, 14.24, 6.91], [7.8, 12.45, 8.07], [8.58, 14.98, 8.07], [5.44, 13.17, 9.19], [6.24, 10.65, 9.2], [8.6, 11.39, 10.36], [7.78, 13.9, 10.37], [6.25, 12.08, 11.45], [5.46, 14.61, 11.45], [8.6, 12.82, 12.71], [7.78, 10.32, 12.68], [6.29, 12.09, 13.95], [5.48, 14.61, 13.94], [7.81, 13.89, 15.02], [8.63, 11.35, 15.0], [5.48, 13.18, 16.19], [6.23, 10.64, 16.18], [7.81, 12.43, 17.3], [8.6, 14.97, 17.31], [5.47, 11.71, 18.47], [6.25, 14.23, 18.47], [8.6, 13.52, 19.59], [7.81, 11.0, 19.59], [6.25, 12.79, 20.76], [5.47, 10.26, 20.75], [8.6, 12.07, 21.87], [7.81, 14.59, 21.87], [5.45, 13.87, 23.05], [6.26, 11.34, 23.06], [1.49, 1.97, 11.81]], "top_of_the_easiest_route_A": [[0.76, 2.33, 0.0], [1.58, 4.86, 0.0], [3.11, 3.06, 1.25], [3.92, 0.54, 1.25], [3.11, 3.06, 24.13], [3.92, 0.54, 24.13], [0.76, 7.38, 0.0], [1.58, 9.9, 0.0], [3.11, 8.11, 1.25], [3.92, 5.59, 1.25], [3.11, 8.11, 24.13], [3.92, 5.59, 24.13], [5.45, 7.38, 0.0], [6.26, 9.9, 0.0], [7.79, 8.11, 1.25], [8.6, 5.59, 1.25], [7.79, 8.11, 24.13], [8.6, 5.59, 24.13], [5.45, 12.43, 0.0], [6.26, 14.95, 0.0], [7.79, 13.16, 1.25], [8.6, 10.64, 1.25], [7.79, 13.16, 24.13], [8.6, 10.64, 24.13], [1.58, 1.25, 2.33], [0.77, 3.77, 2.33], [3.92, 1.97, 3.51], [3.13, 4.5, 3.51], [1.57, 2.69, 4.63], [0.8, 0.17, 4.63], [3.92, 3.43, 5.79], [3.14, 0.91, 5.79], [0.8, 1.62, 6.92], [1.58, 4.15, 6.9], [3.14, 2.35, 8.08], [3.93, 4.88, 8.05], [0.8, 3.08, 9.19], [1.59, 0.54, 9.23], [3.96, 1.27, 10.34], [3.16, 3.84, 10.35], [0.75, 4.57, 11.43], [3.99, 2.71, 12.68], [3.24, 0.13, 12.63], [0.77, 4.5, 13.95], [3.07, 3.8, 15.0], [3.85, 1.26, 14.99], [0.78, 3.04, 16.13], [1.56, 0.56, 16.24], [3.1, 2.34, 17.3], [3.88, 4.86, 17.3], [0.76, 1.62, 18.48], [1.54, 4.14, 18.46], [3.89, 3.42, 19.59], [3.11, 0.91, 19.6], [1.55, 2.69, 20.75], [0.77, 0.16, 20.76], [3.9, 1.97, 21.87], [3.11, 4.5, 21.87], [0.76, 3.77, 23.05], [1.58, 1.25, 23.06], [1.58, 6.3, 2.32], [0.77, 8.82, 2.33], [3.91, 7.02, 3.5], [3.13, 9.55, 3.51], [1.57, 7.75, 4.63], [0.79, 5.22, 4.62], [3.92, 8.48, 5.78], [3.14, 5.96, 5.79], [0.8, 6.68, 6.92], [1.58, 9.19, 6.92], [3.15, 7.4, 8.07], [3.92, 9.93, 8.07], [0.8, 8.13, 9.2], [1.59, 5.59, 9.18], [3.95, 6.34, 10.37], [3.15, 8.84, 10.36], [1.61, 7.04, 11.43], [0.86, 9.54, 11.67], [3.95, 7.73, 12.69], [3.11, 5.22, 12.7], [1.5, 7.07, 13.89], [1.17, 11.1, 13.8], [3.07, 8.83, 15.0], [3.89, 6.3, 15.02], [0.76, 8.12, 16.2], [1.56, 5.58, 16.18], [3.11, 7.4, 17.31], [3.88, 9.93, 17.32], [0.76, 6.67, 18.44], [1.55, 9.18, 18.47], [3.89, 8.47, 19.6], [3.1, 5.94, 19.59], [1.55, 7.74, 20.76], [0.77, 5.22, 20.76], [3.9, 7.02, 21.87], [3.11, 9.54, 21.87], [0.76, 8.82, 23.06], [1.58, 6.3, 23.06], [6.27, 6.3, 2.32], [5.45, 8.82, 2.33], [8.6, 7.02, 3.51], [7.81, 9.54, 3.51], [6.26, 7.74, 4.62], [5.48, 5.22, 4.62], [8.61, 8.48, 5.79], [7.83, 5.96, 5.79], [5.49, 6.67, 6.91], [6.27, 9.19, 6.91], [7.84, 7.4, 8.07], [8.6, 9.94, 8.07], [5.49, 8.12, 9.19], [6.29, 5.6, 9.19], [8.63, 6.3, 10.4], [7.83, 8.83, 10.38], [6.29, 7.03, 11.46], [5.5, 9.55, 11.43], [8.59, 7.74, 12.73], [7.83, 5.23, 12.72], [6.24, 7.03, 13.95], [5.44, 9.55, 13.94], [7.78, 8.85, 15.04], [8.49, 6.35, 15.11], [5.41, 8.13, 16.18], [6.22, 5.6, 16.2], [7.78, 7.4, 17.35], [8.57, 9.91, 17.31], [5.44, 6.66, 18.48], [6.22, 9.19, 18.47], [8.58, 8.48, 19.6], [7.79, 5.95, 19.6], [6.23, 7.74, 20.76], [5.45, 5.21, 20.75], [8.58, 7.02, 21.88], [7.8, 9.54, 21.87], [5.44, 8.82, 23.05], [6.26, 6.3, 23.05], [6.27, 11.34, 2.33], [5.45, 13.87, 2.33], [8.6, 12.07, 3.51], [7.81, 14.59, 3.51], [6.26, 12.79, 4.62], [5.48, 10.27, 4.63], [8.6, 13.53, 5.78], [7.82, 11.0, 5.79], [5.48, 11.71, 6.91], [6.27, 14.24, 6.9], [7.83, 12.46, 8.07], [8.62, 14.98, 8.08], [5.5, 13.18, 9.19], [6.29, 10.65, 9.18], [8.62, 11.39, 10.34], [7.83, 13.9, 10.39], [6.28, 12.08, 11.44], [5.49, 14.61, 11.46], [8.59, 12.81, 12.72], [7.79, 10.28, 12.68], [6.28, 12.07, 13.94], [5.46, 14.61, 13.94], [7.79, 13.88, 15.04], [8.61, 11.35, 15.01], [5.46, 13.16, 16.17], [6.21, 10.64, 16.18], [7.78, 12.43, 17.31], [8.57, 14.95, 17.32], [5.44, 11.71, 18.47], [6.23, 14.23, 18.47], [8.57, 13.52, 19.6], [7.79, 11.0, 19.6], [6.24, 12.78, 20.76], [5.46, 10.26, 20.76], [8.59, 12.06, 21.87], [7.79, 14.59, 21.88], [5.44, 13.87, 23.06], [6.26, 11.35, 23.06], [1.6, 2.1, 11.57]]}, "run_times": ["search for forms and paths on the learned potential PET-MAD, 14 runs (95 to 176 atoms): 1 to 4,770 s each on 8 vCPUs (AMD EPYC).", "search for forms and paths on the learned potential PET-MAD, 2 runs (175 to 177 atoms): 2,026 to 10,527 s each on 16 vCPUs (AMD EPYC).", "r²SCAN relaxations of forms, paths and saddles in the DFT code, 31 runs (175 to 176 atoms): 136 to 1,854 s each on 16 vCPUs (AMD EPYC, Intel Xeon).", "r²SCAN single point, with a search for lower electronic states, in the DFT code, 12 runs (175 to 176 atoms): 59 to 77 s each on one H100.", "PBEsol stresses of the perfect crystal, for its lattice, in the DFT code (2 atoms): 13 s on 16 vCPUs (AMD EPYC).", "PBEsol single point, with a search for lower electronic states, in the DFT code, 4 runs (175 to 176 atoms): 26 to 42 s each on one H100.", "RPBE stresses of the perfect crystal, for its lattice, in the DFT code (2 atoms): 13 s on 16 vCPUs (AMD EPYC).", "RPBE single point, with a search for lower electronic states, in the DFT code, 5 runs (175 to 176 atoms): 26 to 35 s each on one H100.", "r²SCAN single point, with a search for lower electronic states, in the DFT code (176 atoms): 61 s on one H200.", "PBEsol single point, with a search for lower electronic states, in the DFT code (176 atoms): 31 s on one H200.", "r²SCAN relaxations of forms, paths and saddles in the DFT code, 8 runs (95 to 96 atoms): 179 to 795 s each on 8 vCPUs (AMD EPYC).", "r²SCAN single point, with a search for lower electronic states, in the DFT code, 10 runs (95 to 96 atoms): 510 to 956 s each on 8 vCPUs (AMD EPYC).", "PBEsol single point, with a search for lower electronic states, in the DFT code, 6 runs (95 to 96 atoms): 238 to 332 s each on 8 vCPUs (AMD EPYC).", "RPBE single point, with a search for lower electronic states, in the DFT code, 6 runs (95 to 96 atoms): 251 to 318 s each on 8 vCPUs (AMD EPYC)."]}